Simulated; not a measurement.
{"material": "Cmcm BaZnOS(010) on F-43m GaSb(100)", "family": "junctions of semiconductors and insulators", "design": {"substrate": "GaSb", "film": "BaZnOS", "fit": 1}, "method": "One abrupt interface between two stoichiometric slabs in vacuum, at 0 K, with the film strained to the substrate. Indices are on the axes of each space group's standard setting. Each crystal was relaxed beforehand in r²SCAN+rVV10 in VASP. The learned potential PET-MAD ranked its faces and endings, and with D3 chose the arrangement, and but for magnetic metals and some other magnets set the film's thinning and inner displacements and each slab's far face, which DFT holds as they are. r²SCAN+rVV10 in our DFT code (PAW, 480 eV, dipole correction) relaxed up to 6 Å on each side of the interface, and the same atoms of each slab alone, for up to three pairs of endings. The values are those of the pair with the highest work of separation less the cost of its two cuts, which is the potential's less what the bare slabs gain in DFT. Band edges are those of the unstrained bulk crystals in HSE06, plus any spin–orbit shift from r²SCAN in VASP, lined up by the atoms' potentials in each slab's middle, and followed to the interface along any field there.", "check_against_measurements": {"summary": "The valence offsets were compared with published measurements on 103 pairs, whatever face was measured, and the conduction offsets on 40, many of them derived from measured gaps. They were 0.91 and 0.93 eV off (root mean square). Half of the valence offsets were within 0.38 eV, but 19 missed by over 1 eV, and the worst by 3.9 eV. Sorted afterwards, those with a face that is said to be made neutral by a partly filled plane, or with a warning of a field, did no better than predicting no change, and those with a gap of over 6 eV were about 1.2 eV off. The work and the dipole are unchecked. About a fifth of the library was added after this comparison: most of its magnets, ordered alloys and semimetals, every crystal of over 24 atoms, and those with Pr, Nd or a noble gas.", "properties": {"valence offset": {"bar": "missed, with a mean error in a change of 0.92 eV, against a bar of 0.35 and 1.76 for predicting no change", "least_change_taken_as_resolved": "0.95 eV"}, "conduction offset": {"bar": "missed, with a mean error in a change of 0.70 eV, against a bar of 0.35 and 1.42 for predicting no change", "least_change_taken_as_resolved": "0.95 eV"}}}, "known_limit": "Our DFT code often warns that a k-mesh, which is shifted off Γ, lacks the crystal's symmetry. For 107 bulk crystals with that warning, the HSE06 gaps were within 0.1 eV of VASP's. Its effect on the slabs is untested.", "warnings": ["Nothing tests how far the two crystals would react in time, or whether this interface could be grown. Other faces, endings or oxygen contents can give very different values."], "caution": "Some of these results are doubtful; see the notes after them.", "substrate": {"formula": "GaSb", "space_group": "F-43m", "lattice_lengths_A": [6.11, 6.11, 6.11], "face": "(100)", "cells_in_the_ending": 2, "outer_planes_before_relaxing": "Ga, Sb₂ at 1.5 Å", "on_the_relaxed_bare_face": "each element's outermost atom lies at a depth of 0.0 Å for Ga and 0.1 Å for Sb", "hse06_gap_eV": 0.61, "r2scan_rvv10_gap_without_spin_orbit_coupling_eV": 0.49, "spin_orbit_coupling_included": true, "bare_ionisation_energy_eV": 4.34, "bare_electron_affinity_eV": 3.72}, "film": {"formula": "BaZnOS", "space_group": "Cmcm", "lattice_lengths_A": [3.932, 12.838, 6.094], "face": "(010)", "cells_in_the_ending": 1, "outer_planes_before_relaxing": "S, BaZn at 1.2 Å, O₂ at 2.5 Å", "on_the_relaxed_bare_face": "each element's outermost atom lies at a depth of 0.0 Å for S, 1.1 Å for Zn, 1.1 Å for Ba and 2.4 Å for O", "note": "The lattice lengths are the unstrained crystal's, and the bare levels the strained film's.", "hse06_gap_eV": 3.38, "r2scan_rvv10_gap_without_spin_orbit_coupling_eV": 2.62, "spin_orbit_coupling_included": true, "bare_ionisation_energy_eV": 6.18, "bare_electron_affinity_eV": 2.8}, "fit": "3 cells of BaZnOS(010) on 4 of GaSb(100), with [001] along [001], in 74.7 Å² and 136 atoms; the film is strained by +3.6% and +0.2% in the plane and −1.8% along its normal", "values": {"valence_offset_eV": -2.69, "conduction_offset_eV": 0.07, "work_of_separation_J_per_m2": 0.54, "shortest_distance_across_A": 2.42, "interface_dipole_eV": -0.85, "alignment": "between types I and II, as the two conduction edges are nearly level"}, "standard_errors": {}, "definitions": {"valence_offset_eV": "The film's valence edge less the substrate's.", "conduction_offset_eV": "The film's conduction edge less the substrate's.", "work_of_separation_J_per_m2": "The energy to part the interface into two relaxed slabs, with the film still strained.", "shortest_distance_across_A": "The shortest distance between an atom of the substrate and one of the film.", "interface_dipole_eV": "How far joining raises the film's levels against the substrate's, from where a common vacuum level puts them."}, "search": ["the learned potential PET-MAD, with D3's dispersion, relaxed 32 placings of 2 pairs of endings, and has a work of separation of 0.53 J/m² for this one", "GaSb(100) is made neutral by a partly filled outer plane, and ends, before relaxing and in 2 cells of its face, in Ga, Sb₂ at 1.5 Å", "BaZnOS ends, before relaxing and in one cell of its face, in S, BaZn at 1.2 Å, O₂ at 2.5 Å"], "other_endings": ["in the same DFT with GaSb ending in Sb, Ga₂ at 1.5 Å, which ranks 0.49 J/m² behind: valence offset −1.93 eV, conduction offset +0.84 eV, dipole −0.08 eV and work of separation 0.34 J/m², with a bare ionisation energy of 4.34 eV for GaSb and S–Ga nearest across (its joined cell's furthest atom, of Sb, moved 1.65 Å; less sure, for next to no gap in the joined cell, states deep in a bare slab's gap, a rearranged joined cell and a rearranged bare slab)"], "bonding": "shortest distance across 2.42 Å (S–Ga, the film's atom first); contacts within 1.17 times their covalent radii and 0.7 Å of both atoms' shortest: S–Ga 2.7 per nm² at 2.42 Å, Ba–Sb 5.4 per nm² at 3.91–4.02 Å", "structure": {"cell_A": [[4.32, 4.32, 0.0], [-8.64, 8.64, 0.0], [0.0, 0.0, 56.0]], "symbols": "Ga Sb Sb Ga Ga Sb Sb Ga Ga Sb Sb Ga Ga Sb Sb Ga Ga Sb Sb Ga Ga Sb Sb Ga Ga Sb Sb Ga Ga Sb Sb Ga Ga Sb Sb Ga Ga Sb Sb Ga Ga Sb Sb Ga Ga Sb Sb Ga Ga Sb Sb Ga Ga Sb Sb Ga Ga Sb Sb Ga Ga Sb Sb Ga S Ba Zn O O Zn Ba S S Ba Zn O O Zn Ba S S Ba Zn O O Zn Ba S S Ba Zn O O Zn Ba S S Ba Zn O O Zn Ba S S Ba Zn O O Zn Ba S S Ba Zn O O Zn Ba S S Ba Zn O O Zn Ba S S Ba Zn O O Zn Ba S", "substrate_atoms": 64, "positions_from_the_learned_potential_A": [[-4.31, 4.32, 7.16], [1.84, 4.32, 7.28], [-1.82, 4.32, 7.27], [-2.16, 6.48, 8.88], [2.16, 6.48, 8.88], [0.0, 2.15, 10.45], [-0.0, 6.49, 10.45], [-0.0, 0.0, 11.97], [-0.0, 4.32, 11.97], [2.16, 4.32, 13.5], [-2.16, 4.32, 13.5], [2.16, 2.16, 15.03], [2.16, 6.48, 15.03], [-0.0, 2.16, 16.56], [-0.0, 6.48, 16.56], [-4.32, 4.32, 18.08], [0.0, 4.32, 18.08], [2.16, 4.32, 19.61], [-2.16, 4.32, 19.61], [2.16, 2.16, 21.14], [-2.16, 2.16, 21.14], [0.0, 2.16, 22.67], [-0.0, 6.48, 22.67], [-4.32, 4.32, 24.19], [0.0, 4.32, 24.19], [2.13, 4.29, 25.69], [-2.14, 4.36, 25.73], [-2.16, 6.48, 27.39], [2.14, 6.47, 27.17], [-0.09, 1.74, 28.76], [0.11, 6.74, 28.87], [0.19, 4.21, 29.37], [-8.63, 8.64, 7.16], [-2.48, 8.64, 7.28], [-6.14, 8.64, 7.27], [2.16, 2.16, 8.88], [-2.16, 10.8, 8.88], [-4.32, 6.47, 10.45], [-4.32, 10.81, 10.45], [-4.32, 4.32, 11.97], [-4.32, 8.64, 11.97], [-2.16, 8.64, 13.5], [-6.48, 8.64, 13.5], [-2.16, 6.48, 15.03], [-2.16, 10.8, 15.03], [-4.32, 6.48, 16.56], [-4.32, 10.8, 16.56], [0.0, 0.0, 18.08], [-4.32, 8.64, 18.08], [-2.16, 8.64, 19.61], [-6.48, 8.64, 19.61], [-2.16, 6.48, 21.14], [-6.48, 6.48, 21.14], [-4.32, 6.48, 22.67], [-4.32, 10.8, 22.67], [0.0, 0.0, 24.19], [-4.32, 8.64, 24.19], [-2.18, 8.6, 25.73], [-6.45, 8.67, 25.69], [-6.48, 10.8, 27.31], [-6.46, 6.5, 27.17], [-4.43, 6.23, 28.88], [-4.23, 11.23, 28.75], [-4.51, 8.77, 29.38], [-4.36, 4.37, 48.84], [-2.19, 6.53, 47.71], [-2.92, 2.93, 47.74], [-1.82, 4.03, 46.46], [0.29, 6.14, 46.48], [-3.64, 7.97, 45.19], [-4.36, 4.37, 45.17], [-2.2, 6.53, 44.05], [-2.92, 2.93, 42.6], [-0.76, 5.09, 41.51], [-4.36, 4.37, 41.42], [-3.27, 5.45, 40.17], [-1.12, 7.61, 40.17], [-2.2, 6.53, 38.93], [-5.8, 5.81, 38.83], [-0.76, 5.09, 37.75], [-4.35, 4.37, 36.32], [-2.2, 6.53, 35.26], [-2.89, 2.97, 35.14], [-1.81, 3.97, 33.82], [0.34, 6.22, 33.94], [-3.66, 7.82, 32.71], [-4.31, 4.38, 32.43], [-2.17, 6.58, 31.56], [-7.24, 7.25, 48.84], [-5.07, 9.41, 47.71], [-5.8, 5.81, 47.74], [-4.7, 6.91, 46.46], [-2.59, 9.02, 46.48], [2.12, 2.21, 45.19], [-7.24, 7.25, 45.17], [-5.08, 9.41, 44.05], [-5.8, 5.81, 42.6], [-3.64, 7.97, 41.51], [-7.24, 7.25, 41.42], [-6.15, 8.33, 40.17], [-4.0, 10.49, 40.17], [-5.08, 9.41, 38.93], [-0.04, 0.05, 38.83], [-3.64, 7.97, 37.75], [-2.95, 11.56, 36.28], [-5.12, 9.36, 35.25], [-1.53, 10.06, 35.14], [-4.8, 6.7, 33.82], [-2.72, 9.03, 33.94], [2.11, 2.18, 32.61], [-3.06, 11.37, 32.51], [-5.27, 9.13, 31.61], [-1.48, 1.49, 48.84], [0.69, 3.65, 47.71], [-0.04, 0.05, 47.74], [1.06, 1.14, 46.46], [3.17, 3.26, 46.48], [-0.76, 5.09, 45.19], [-1.48, 1.49, 45.17], [0.68, 3.65, 44.05], [-0.04, 0.05, 42.6], [2.12, 2.21, 41.51], [-1.48, 1.49, 41.42], [-0.39, 2.57, 40.17], [1.76, 4.73, 40.17], [0.68, 3.65, 38.93], [-2.92, 2.93, 38.83], [2.12, 2.21, 37.75], [-1.44, 1.49, 36.27], [0.72, 3.7, 35.23], [4.27, 4.35, 35.08], [0.92, 1.13, 33.76], [-5.39, 11.82, 33.84], [-0.77, 5.22, 32.7], [-1.36, 1.65, 32.48], [0.85, 3.88, 31.63]], "relaxed_positions_A": [[-4.31, 4.32, 7.16], [1.84, 4.32, 7.28], [-1.82, 4.32, 7.27], [-2.16, 6.48, 8.88], [2.16, 6.48, 8.88], [0.0, 2.15, 10.45], [-0.0, 6.49, 10.45], [0.0, 0.0, 11.97], [0.0, 4.32, 11.97], [2.16, 4.32, 13.5], [-2.16, 4.32, 13.5], [2.16, 2.16, 15.03], [2.16, 6.48, 15.03], [0.0, 2.16, 16.56], [0.0, 6.48, 16.56], [-4.32, 4.32, 18.08], [0.0, 4.32, 18.08], [2.16, 4.32, 19.61], [-2.16, 4.32, 19.61], [2.16, 2.16, 21.14], [-2.16, 2.16, 21.14], [0.0, 2.16, 22.67], [0.0, 6.48, 22.67], [-4.32, 4.32, 24.19], [0.0, 4.32, 24.19], [2.14, 4.29, 25.69], [-2.14, 4.37, 25.74], [-2.16, 6.49, 27.4], [2.15, 6.47, 27.16], [-0.08, 1.77, 28.78], [0.13, 6.77, 28.9], [0.17, 4.24, 29.35], [-8.63, 8.64, 7.16], [-2.48, 8.64, 7.28], [-6.14, 8.64, 7.27], [2.16, 2.16, 8.88], [-2.16, 10.8, 8.88], [-4.32, 6.47, 10.45], [-4.32, 10.81, 10.45], [-4.32, 4.32, 11.97], [-4.32, 8.64, 11.97], [-2.16, 8.64, 13.5], [-6.48, 8.64, 13.5], [-2.16, 6.48, 15.03], [-2.16, 10.8, 15.03], [-4.32, 6.48, 16.56], [-4.32, 10.8, 16.56], [0.0, 0.0, 18.08], [-4.32, 8.64, 18.08], [-2.16, 8.64, 19.61], [-6.48, 8.64, 19.61], [-2.16, 6.48, 21.14], [-6.48, 6.48, 21.14], [-4.32, 6.48, 22.67], [-4.32, 10.8, 22.67], [0.0, 0.0, 24.19], [-4.32, 8.64, 24.19], [-2.18, 8.6, 25.74], [-6.46, 8.67, 25.69], [-6.48, 10.8, 27.28], [-6.46, 6.5, 27.16], [-4.45, 6.22, 28.9], [-4.23, 11.2, 28.78], [-4.5, 8.75, 29.36], [-4.36, 4.36, 48.84], [-2.2, 6.52, 47.71], [-2.92, 2.92, 47.74], [-1.82, 4.02, 46.46], [0.29, 6.13, 46.48], [-3.64, 7.96, 45.19], [-4.36, 4.37, 45.16], [-2.2, 6.52, 44.05], [-2.92, 2.92, 42.6], [-0.76, 5.08, 41.51], [-4.36, 4.36, 41.41], [-3.27, 5.44, 40.17], [-1.12, 7.61, 40.17], [-2.2, 6.52, 38.92], [-5.8, 5.8, 38.83], [-0.76, 5.08, 37.74], [-4.35, 4.36, 36.32], [-2.2, 6.52, 35.23], [-2.9, 2.96, 35.13], [-1.82, 3.96, 33.82], [0.31, 6.21, 33.95], [-3.66, 7.82, 32.69], [-4.33, 4.37, 32.44], [-2.18, 6.55, 31.54], [-7.24, 7.24, 48.84], [-5.08, 9.4, 47.71], [-5.8, 5.8, 47.74], [-4.7, 6.9, 46.46], [-2.59, 9.01, 46.48], [2.12, 2.2, 45.19], [-7.24, 7.25, 45.16], [-5.08, 9.4, 44.05], [-5.8, 5.8, 42.6], [-3.64, 7.96, 41.51], [-7.24, 7.24, 41.41], [-6.15, 8.32, 40.17], [-4.0, 10.49, 40.17], [-5.08, 9.4, 38.92], [-0.04, 0.04, 38.83], [-3.64, 7.96, 37.74], [-2.94, 11.55, 36.28], [-5.12, 9.36, 35.22], [-1.53, 10.05, 35.14], [-4.79, 6.71, 33.84], [-2.69, 9.03, 33.92], [2.11, 2.18, 32.62], [-3.04, 11.38, 32.51], [-5.26, 9.15, 31.62], [-1.48, 1.48, 48.84], [0.68, 3.64, 47.71], [-0.04, 0.04, 47.74], [1.06, 1.14, 46.46], [3.17, 3.25, 46.48], [-0.76, 5.08, 45.19], [-1.48, 1.49, 45.16], [0.68, 3.64, 44.05], [-0.04, 0.04, 42.6], [2.12, 2.2, 41.51], [-1.48, 1.48, 41.41], [-0.39, 2.56, 40.17], [1.76, 4.73, 40.17], [0.68, 3.64, 38.92], [-2.92, 2.92, 38.83], [2.12, 2.2, 37.74], [-1.45, 1.49, 36.28], [0.71, 3.69, 35.2], [4.27, 4.35, 35.09], [0.94, 1.14, 33.79], [-5.38, 11.83, 33.85], [-0.77, 5.2, 32.68], [-1.35, 1.63, 32.48], [0.85, 3.87, 31.64]], "largest_force_eV_per_A": 0.042}, "notes_on_the_results": {"warnings": ["GaSb's bare levels, and so the dipole, are those of its partly filled plane, and may be far from a real surface's. So may the line-up, where the crystals hardly bond.", "Alone, the slab of GaSb has rearranged, moving an atom of Ga by 1.3 Å, much as in the joined cell. Its bare levels are that slab's, and the work is measured against it."]}, "run_times": ["structure search with the learned potential PET-MAD and D3 (136 atoms): 198 s on 16 vCPUs (AMD EPYC).", "r²SCAN+rVV10 potentials and edges of a bulk crystal in our DFT code, 2 runs (2 to 8 atoms): 4 to 7 s each on 16 vCPUs (AMD EPYC, Intel Xeon).", "HSE06 band edges of a bulk crystal in our DFT code, 2 runs (2 to 8 atoms): 8 to 10 s each on 16 vCPUs (AMD EPYC).", "r²SCAN+rVV10 relaxation of a slab in our DFT code, 5 runs (64 to 136 atoms): 64 to 884 s each on 16 vCPUs (Intel Xeon).", "r²SCAN+rVV10 single point of a slab in our DFT code, 5 runs (64 to 136 atoms): 31 to 337 s each on 16 vCPUs (Intel Xeon)."]}